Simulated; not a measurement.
{"series": "Competing phases: a (111) superlattice of perovskite SrTiO₃ and BaTiO₃, stress-free", "what_changes": "the number of planes of each", "about": "These values are gathered from the members' own records, and the series may have further members that aren't given here. A pair of members is compared in the methods that have both. The methods disagree on it if two put it in opposite orders, each by more than any stated margin, and it's otherwise too close to tell if one is within that margin. Signs are counted likewise. A percentage is null where the mean size is within the margin. Agreement between methods doesn't show that they're right.", "quantities": [{"quantity": "its energy over the compounds into which it could split, in meV per formula unit", "methods_and_checks": ["DFT in VASP at 0 K, in small ordered cells, from structures that the learned potential PET-MAD proposed. Each functional has its own relaxations, but for HSE06, which is on the r²SCAN+rVV10 structures. For such cells it has no check against measurements."], "members": [{"member": "3 and 1", "r²SCAN+rVV10": 26.7, "PBEsol": 22.9, "LDA": 26.3, "HSE06": 26.7}, {"member": "1 and 1", "r²SCAN+rVV10": 47.8, "PBEsol": 37.6, "LDA": 42.2, "HSE06": 45.2}, {"member": "2 and 2", "r²SCAN+rVV10": 27.6, "PBEsol": 22.1, "LDA": 24.3, "HSE06": 29.2}, {"member": "1 and 3", "r²SCAN+rVV10": 25.9, "PBEsol": 20.1, "LDA": 21.7, "HSE06": 26.6}], "agreement": {"margin": 1.5, "all methods": {"on_each_member's_sign": {"agree": 4, "disagree": 0}, "on_each_pair's_order": {"agree": 4, "disagree": 1, "too_close_to_tell": 1}}, "PBEsol against r²SCAN+rVV10": {"on_each_member's_sign": {"agree": 4, "disagree": 0}, "on_each_pair's_order": {"agree": 4, "disagree": 0, "too_close_to_tell": 2}, "mean_difference": -6.32, "mean_absolute_difference_as_percent_of_the_mean_size": 19.8, "mean_absolute_difference_in_changes_between_members_as_percent_of_their_mean_size": 29.3}, "LDA against r²SCAN+rVV10": {"on_each_member's_sign": {"agree": 4, "disagree": 0}, "on_each_pair's_order": {"agree": 4, "disagree": 0, "too_close_to_tell": 2}, "mean_difference": -3.37, "mean_absolute_difference_as_percent_of_the_mean_size": 10.5, "mean_absolute_difference_in_changes_between_members_as_percent_of_their_mean_size": 24.8}, "HSE06 against r²SCAN+rVV10": {"on_each_member's_sign": {"agree": 4, "disagree": 0}, "on_each_pair's_order": {"agree": 4, "disagree": 0, "too_close_to_tell": 2}, "mean_difference": -0.075, "mean_absolute_difference_as_percent_of_the_mean_size": 3.8, "mean_absolute_difference_in_changes_between_members_as_percent_of_their_mean_size": 20.0}}}]}